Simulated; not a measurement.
{"formula": "Ag4MnGe2S7", "space_group": "Cc", "property": "surface energy and band edges", "of": {"face": "(1 0 0)", "terminations": ["Ag, with S at 0.56 Å, Ag at 1.10 Å and S at 1.79 Å beneath it as cut", "S, with Ge at 0.31 Å beneath it as cut"]}, "method": {"name": "r²SCAN on a slab", "program": "dft"}, "notes": ["The cut breaks 8.5 Ag–S (2.51 to 2.63 Å) and 2.8 Ge–S (2.31 Å) bonds per nm², for the two new faces together.", "The slab's two sides differ, so its energy and stress are their means, and any pair of numbers is in the order of the terminations.", "The slab is bare and stoichiometric. A learned potential (PET-OMat) chose its cut.", "The remaining notes are on the crystal's structure and ground state.", "r²SCAN can choose the wrong magnetic order, or give one to a crystal that really has none."], "caution": "Some of these results are doubtful; see the notes after them.", "values": {"mean_surface_energy_J_per_m2": null, "ionisation_energy_eV": null, "electron_affinity_eV": null}, "structure": {"cell": {"a": 17.499, "b": 6.776, "c": 10.463, "beta": 93.29}, "sites": [["Ag", "4a", 0, 0.1222, 0], ["Ag", "4a", 0.0596, 0.3164, 0.3444], ["Ag", "4a", 0.2143, 0.3017, 0.0687], ["Ag", "4a", 0.2771, 0.1676, 0.4489], ["Mn", "4a", 0.4307, 0.1805, 0.1574], ["Ge", "4a", 0.1408, 0.1731, 0.7396], ["Ge", "4a", 0.3533, 0.3265, 0.7943], ["S", "4a", 0.0495, 0.2073, 0.582], ["S", "4a", 0.1042, 0.3332, 0.9072], ["S", "4a", 0.1745, 0.135, 0.2705], ["S", "4a", 0.245, 0.3348, 0.6575], ["S", "4a", 0.3353, 0.1785, 0.9788], ["S", "4a", 0.3846, 0.3615, 0.3368], ["S", "4a", 0.4443, 0.1753, 0.6916]], "relaxed_in": "r²SCAN", "starting_structure": "a guess, made by putting other elements into another crystal's structure, and relaxing or resizing it with learned potentials", "slab": {"atoms": 168, "thickness_A": 26.2, "surface_cell": {"a": 10.46, "b": 13.55, "gamma": 90.0}}}, "ground_state": {"method": "r²SCAN", "program": "dft", "energy_above_hull_meV_per_atom": 1, "magnetic_order": "antiferromagnetic"}, "notes_on_the_results": {"notes": ["As cut, the slab has an electric field inside, from a polar cut or from charge that passes between its sides, and it wasn't relaxed. Another termination of this face needn't have one. Such a field tilts a slab's levels, and makes its energy depend on its thickness. So its figures are unreliable, and none is given as a value.", "The remaining notes are on the crystal's structure and ground state.", "Without a U, the gap in r²SCAN of a compound with moments on an open d shell can be several times too narrow."], "on_the_method": {"known_error": "None applies, since it gives no value."}}, "run_times": {"this_property": ["The learned potential PET-OMat, first guess at the structure, which DFT may not use (56 atoms): 11 s on 4 vCPUs (AMD EPYC).", "The learned potential PET-OMat, screening and relaxations of candidate slabs, 8 runs: from 8 s (at most 96 atoms) to 12 min (at most 173 atoms, 12 faces) on 16 vCPUs (AMD EPYC), summing to 23 min.", "r²SCAN single point, 25 runs (spin-polarised): from 36 s (56 atoms, 12 k-points) to 13 min (56 atoms, 160 k-points) on 16 vCPUs, summing to 1.9 h.", "r²SCAN single point, 8 runs (spin-polarised): from 12 min (168 atoms, 16 k-points, cell with vacuum) to 54 min (168 atoms, 24 k-points, cell with vacuum) on 32 vCPUs, summing to 3.4 h.", "r²SCAN relaxation in a fixed cell, 4 runs (spin-polarised, cell with vacuum): from 2.6 min (56 atoms, 4 k-points, 6 steps) to 5.6 min (112 atoms, 2 k-points, 6 steps) on 16 vCPUs, summing to 17 min.", "r²SCAN single point with band energies, 3 runs (spin-polarised): from 59 s (56 atoms, 8 k-points, bands at 1 k-point) to 16 min (168 atoms, 4 k-points, bands at 14 k-points, cell with vacuum) on 16 vCPUs, summing to 29 min.", "HSE06 single point with band energies (56 atoms, 4 k-points, bands at 1 k-point, spin-polarised): 1.9 min on 32 vCPUs (AMD EPYC).", "HSE06 single point, 2 runs (spin-polarised, cell with vacuum): 6.5 min (112 atoms, 1 k-point) and 11 min (56 atoms, 4 k-points) on 16 vCPUs (Intel Xeon).", "Together these used 164 vCPU-hours.", "These runs were for 10 cuts of its faces together."]}}